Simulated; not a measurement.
{"material": "amorphous Si₅₉Y₄₁ oxynitride with 23% N", "family": "silicate, aluminate and oxynitride glasses", "design": {"Al": 0, "Mg": 0, "Sr": 0, "La": 0, "Y": 41, "Sc": 0, "Ta": 0, "Ti": 0, "nitrogen": 23}, "nominal_atomic_percent": {"Si": 22.61, "Y": 15.71, "O": 47.5, "N": 14.19}, "method": "One small cell of this glass, which a learned potential quenched from the melt. r²SCAN in the DFT code relaxed the atoms without spin, in a cell whose volume the potential had set, and HSE06 was run on the result. A gap lies between a cell's highest filled and lowest empty levels at Γ, so tail and defect states count. The formation energy is from the elements' crystals and O₂ and N₂ molecules, with no correction. The quench is many orders of magnitude faster than any real melt's, and the glass has no hydrogen or pores, so a deposited film may be denser or lighter. This composition may crystallise, unmix or lose nitrogen when it is really melted.", "check_against_measurements": "None of these values has been checked against measurements.", "atoms_in_the_cell": {"N": 11, "O": 39, "Si": 18, "Y": 13}, "shows_crystalline_order": false, "formation_energy_ev_per_atom": -2.84, "r2scan_gap_ev": 3.522, "hse06_gap_ev": 4.402, "relaxation": {"converged": true, "steps": 7, "energy_change_ev": -0.122, "largest_force_left_ev_per_angstrom": 0.027}, "structure_from_the_learned_potential": {"cubic_cell_side_angstrom": 10.228, "positions_angstrom": {"N": [[6.986, 3.188, 9.944], [4.238, 9.485, 9.717], [4.107, 2.736, 5.852], [10.006, 3.575, 7.017], [9.6, 2.969, 1.289], [3.388, 9.932, 2.355], [6.551, 6.207, 4.238], [9.053, 0.956, 9.791], [2.029, 5.521, 5.985], [9.9, 9.198, 5.984], [4.853, 0.321, 7.189]], "O": [[0.605, 4.267, 3.457], [5.843, 3.631, 4.176], [0.946, 9.569, 3.682], [0.339, 6.837, 9.809], [7.205, 4.044, 6.666], [8.691, 0.18, 3.676], [4.845, 4.728, 10.036], [7.924, 0.647, 6.628], [4.139, 7.63, 5.355], [6.08, 7.296, 8.757], [1.089, 2.359, 9.624], [3.183, 4.406, 3.553], [4.629, 7.806, 1.495], [9.118, 7.376, 3.851], [4.267, 5.735, 7.425], [2.13, 8.244, 0.561], [8.702, 8.673, 0.55], [2.083, 1.443, 6.995], [2.058, 4.835, 8.716], [6.79, 9.047, 2.481], [1.898, 4.753, 1.213], [8.532, 5.377, 8.407], [4.079, 1.996, 8.739], [0.558, 9.311, 9.016], [6.443, 0.565, 9.581], [8.912, 5.994, 5.889], [9.401, 5.526, 1.592], [6.062, 0.778, 4.004], [7.307, 1.276, 1.688], [8.301, 4.055, 3.554], [4.685, 2.729, 1.336], [2.377, 7.421, 8.109], [0.086, 1.521, 5.197], [0.885, 0.577, 1.43], [8.316, 8.941, 8.247], [6.367, 4.804, 1.895], [7.358, 8.222, 5.83], [2.164, 1.75, 3.51], [1.615, 6.649, 3.137]], "Si": [[7.928, 6.933, 4.886], [9.206, 9.483, 9.49], [5.801, 3.789, 0.755], [1.4, 7.929, 9.357], [6.817, 4.724, 3.452], [3.677, 1.616, 7.035], [8.756, 4.652, 6.93], [8.34, 9.297, 6.642], [3.571, 8.95, 0.957], [9.989, 0.05, 4.668], [2.596, 5.761, 7.531], [9.492, 4.132, 2.44], [4.921, 0.548, 8.906], [1.918, 5.08, 2.78], [0.108, 1.718, 0.543], [7.26, 0.288, 2.964], [1.88, 0.364, 2.73], [7.502, 1.656, 0.097]], "Y": [[1.548, 3.22, 5.368], [4.964, 8.482, 3.58], [6.392, 2.066, 5.907], [4.586, 8.164, 7.451], [3.028, 3.457, 10.1], [6.314, 5.157, 8.49], [4.39, 5.258, 5.216], [10.175, 4.666, 9.725], [4.279, 2.191, 3.396], [0.775, 7.205, 5.162], [6.408, 8.469, 0.268], [10.125, 7.521, 1.835], [10.191, 1.47, 7.503]]}}, "structure_relaxed_by_dft": {"cubic_cell_side_angstrom": 10.228, "positions_angstrom": {"N": [[6.97, 3.176, 9.941], [4.265, 9.465, 9.74], [4.174, 2.765, 5.89], [9.978, 3.585, 7.08], [9.625, 2.98, 1.286], [3.383, 9.932, 2.36], [6.563, 6.212, 4.234], [9.054, 0.953, 9.778], [2.023, 5.506, 6.0], [9.917, 9.196, 5.981], [4.827, 0.29, 7.187]], "O": [[0.592, 4.284, 3.47], [5.851, 3.644, 4.141], [0.946, 9.613, 3.685], [0.333, 6.813, 9.815], [7.184, 4.088, 6.646], [8.686, 0.201, 3.683], [4.849, 4.74, 10.048], [7.934, 0.646, 6.62], [4.162, 7.608, 5.348], [6.061, 7.31, 8.72], [1.074, 2.353, 9.596], [3.181, 4.42, 3.573], [4.615, 7.788, 1.515], [9.124, 7.383, 3.846], [4.255, 5.733, 7.436], [2.121, 8.234, 0.563], [8.7, 8.669, 0.546], [2.108, 1.484, 6.975], [2.057, 4.82, 8.726], [6.793, 9.028, 2.477], [1.89, 4.735, 1.234], [8.488, 5.383, 8.416], [4.091, 1.988, 8.76], [0.556, 9.291, 9.012], [6.449, 0.544, 9.556], [8.923, 6.0, 5.89], [9.367, 5.516, 1.591], [6.06, 0.754, 3.989], [7.294, 1.254, 1.672], [8.3, 4.053, 3.55], [4.688, 2.763, 1.373], [2.347, 7.412, 8.103], [0.068, 1.534, 5.203], [0.933, 0.611, 1.405], [8.32, 8.926, 8.237], [6.408, 4.824, 1.871], [7.37, 8.237, 5.811], [2.167, 1.777, 3.515], [1.612, 6.644, 3.132]], "Si": [[7.936, 6.941, 4.884], [9.205, 9.471, 9.481], [5.804, 3.799, 0.757], [1.386, 7.903, 9.362], [6.826, 4.735, 3.434], [3.708, 1.639, 7.049], [8.733, 4.671, 6.947], [8.357, 9.302, 6.633], [3.565, 8.937, 0.97], [9.985, 0.06, 4.675], [2.591, 5.74, 7.54], [9.494, 4.129, 2.448], [4.918, 0.533, 8.902], [1.917, 5.071, 2.791], [0.109, 1.723, 0.528], [7.261, 0.267, 2.951], [1.883, 0.39, 2.732], [7.496, 1.641, 0.082]], "Y": [[1.518, 3.228, 5.368], [4.98, 8.499, 3.595], [6.456, 2.105, 5.876], [4.552, 8.163, 7.438], [3.025, 3.463, 10.128], [6.279, 5.158, 8.478], [4.399, 5.252, 5.234], [10.147, 4.624, 9.693], [4.293, 2.19, 3.412], [0.785, 7.184, 5.169], [6.38, 8.444, 0.259], [10.121, 7.478, 1.832], [10.215, 1.473, 7.515]]}}, "run_times": ["a learned potential's quench at 7 K/ps in LAMMPS, 4 melts to a run, 4 runs (399 to 402 atoms): 3,577 to 4,569 s each on 4 vCPUs (AMD EPYC).", "a learned potential's quench of 6 small cells in LAMMPS (81 atoms): 302 s on 4 vCPUs (AMD EPYC).", "r²SCAN relaxation, 6 runs (78 to 81 atoms): 28 to 130 s each on 16 vCPUs (AMD EPYC, Intel Xeon).", "r²SCAN single point, 6 runs (78 to 81 atoms): 7 to 13 s each on 16 vCPUs (AMD EPYC, Intel Xeon).", "HSE06 single point, 6 runs (78 to 81 atoms): 14 to 35 s each on 16 vCPUs (AMD EPYC, Intel Xeon)."]}